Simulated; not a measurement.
{"formula": "Rb2Li3AlO4", "space_group": "Ibam", "property": "effective masses", "method": {"name": "r²SCAN without spin–orbit coupling or phonons, as the bare bands' conductivity masses, averaged over each edge's carriers at 300 K", "program": "The DFT code and BoltzTraP2 26.3.1", "known_error": "In our tests against HSE06 with spin–orbit coupling, r²SCAN's mean masses were 8% off for the electrons of 12 semiconductors and 13% off for the holes of nine, which were mostly too light."}, "notes": ["A carrier's mass is the harmonic mean over directions.", "The distance to the next band is the least at one k-point, among the states within 0.1 eV of the edge.", "Coordinates of k are in the reciprocal axes of the conventional cell.", "The remaining notes are on the crystal's structure and ground state.", "The gap in r²SCAN is typically 20 to 30% too narrow, by our tests."], "structure": {"cell": {"a": 4.848, "b": 9.602, "c": 11.352}, "sites": [["Rb", "8j", 0.2311, 0.1298, 0], ["Li", "4a", 0, 0, 0.25], ["Li", "8g", 0, 0.239, 0.25], ["Al", "4b", 0.5, 0, 0.25], ["O", "16k", 0.225, 0.3857, 0.1726]], "relaxed_in": "r²SCAN", "starting_structure": "a guess, made by putting other elements into another crystal's structure, and relaxing or resizing it with learned potentials"}, "values": {"electron_mass_mₑ": 0.45, "electron_masses_by_direction_mₑ": {"along c": 0.41, "along a": 0.48, "along b": 0.48}, "electron_density_of_states_mass_mₑ": 0.45, "effective_density_of_conduction_states_at_300_K_per_cm3": 7.5e+18, "conduction_bottom_at": "Γ", "distance_to_the_next_conduction_band_eV": 1.18, "hole_mass_mₑ": 2.7, "hole_masses_by_direction_mₑ": {"along b": 1.7, "along a": 3.3, "along c": 4.6}, "hole_density_of_states_mass_mₑ": 2.7, "effective_density_of_valence_states_at_300_K_per_cm3": 1.1e+20, "valence_top_at": "zone-boundary point k = (0, 0, 1)", "distance_to_the_next_valence_band_eV": 0.26}, "ground_state": {"method": "r²SCAN", "program": "dft", "energy_above_hull_meV_per_atom": 0, "magnetic_order": "none"}, "run_times": {"this_property": ["r²SCAN single point with band energies, 5 runs (20 atoms, 45 k-points): from 6 s (bands at 54 k-points) to 11 s (bands at 283 k-points) on 16 vCPUs, summing to 41 s.", "BoltzTraP2, band interpolation and Boltzmann transport (20 atoms, 7 bands, 482 irreducible k-points): 7 s on 4 vCPUs (Intel Xeon).", "Together these used 11 vCPU-minutes."]}}